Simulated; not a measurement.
{"formula": "Ba7Pd(BO3)6", "space_group": "R-3", "property": "orbital make-up of the electronic states", "method": {"name": "r²SCAN, with Löwdin's projections of the states", "program": "our DFT code", "known_error": "In our tests on 61 crystals, our DFT code and VASP agreed within 0.05 eV on a centre and 1 point on a share nine times in ten, but another choice of orbitals often changes a share by 10 to 60% of itself, and typically moves a centre by 0.1 eV, or by 0.3 for an early metal's d and 0.7 for a metal's p."}, "notes": ["Our DFT code projects the states on free atoms' orbitals, made orthogonal by Löwdin's method, and our own script averages over energy, so counts and shares are approximate.", "A shell's centre is the mean energy of the middle 80% of its filled states, over all its element's atoms, and its marks are the means around their 10% and 90% points. Its count includes its share of the bonds, so a formally empty shell has one too.", "What a shell has below the lowest energy that is counted, as in the 2s bands of N, O and F, is left out, so its count can be short.", "Energies are from the valence-band top, and states are counted down to −12 eV, or −17 for Ba 5p. A shell may have gaps between its marks, so its centre is a mean and needn't be a level. Weight in a distant band can pull a mark far out, and the centre too.", "The shares of the highest filled and the lowest empty state are means over any states that are degenerate with them. Those within 0.3 eV can differ, since a flatter band nearby can outweigh that state.", "The rest of the states lies in shells that aren't named, such as most elements' outer s, or in no orbital, as between the atoms. Most metals' empty p shells aren't projected on, so their neighbours' counts and shares take in part of that weight.", "The empty d shell of Ba is projected on for the shares, and not for the counts.", "The d shell of Ba is wide enough to take in part of the neighbours' states, so its weight in the filled states can be too high.", "These states are calculated without spin–orbit coupling, which would split Ba 5p.", "The remaining notes are on the crystal's structure and ground state.", "In our tests on compounds of Rh, Ir, Pd, Pt or Au with oxygen or a halogen, the gap in r²SCAN was typically 30 to 50% narrower than HSE06's, which may itself be too wide."], "values": {"filled_shells": {"Ba 5p": {"electrons_per_atom": 5.9, "centre_eV": -10.38, "lower_mark_eV": -10.7, "upper_mark_eV": -9.0}, "Pd 4d": {"electrons_per_atom": 8.0, "centre_eV": -3.3, "lower_mark_eV": -6.5, "upper_mark_eV": -0.6}, "B 2p": {"electrons_per_atom": 1.1, "centre_eV": -3.82, "lower_mark_eV": -6.2, "upper_mark_eV": -2.5}, "O 2p": {"electrons_per_atom": 5.1, "centre_eV": -2.31, "lower_mark_eV": -5.4, "upper_mark_eV": -0.4}}, "shares_within_0.3_eV_of_the_valence_band_top_percent": {"O 2p": 91, "Ba 5d": 3, "Pd 4d": 3, "the rest": 3}, "shares_within_0.3_eV_of_the_conduction_band_bottom_percent": {"O 2p": 49, "Pd 4d": 41, "B 2p": 1, "Ba 5d": 1, "the rest": 8}, "shares_of_the_highest_filled_state_percent": {"O 2p": 95, "Ba 5d": 2, "the rest": 3}, "shares_of_the_lowest_empty_state_percent": {"O 2p": 47, "Pd 4d": 42, "B 2p": 1, "Ba 5d": 1, "the rest": 8}}, "structure": {"cell": {"a": 13.068, "c": 9.537}, "sites": [["Ba", "3a", 0, 0, 0], ["Ba", "18f", 0.0365, 0.4678, 0.2994], ["Pd", "3b", 0, 0, 0.5], ["B", "18f", 0.057, 0.1881, 0.2545], ["O", "18f", 0.0096, 0.254, 0.2056], ["O", "18f", 0.0278, 0.1485, 0.3949], ["O", "18f", 0.0345, 0.866, 0.179]], "relaxed_in": "r²SCAN", "starting_structure": "a guess, made by putting other elements into another crystal's structure, and relaxing or resizing it with learned potentials"}, "ground_state": {"method": "r²SCAN", "program": "our DFT code", "energy_above_hull_meV_per_atom": 0, "magnetic_order": "none"}, "notes_on_the_results": {"notes": ["The highest energy at which Ba 5p holds most of the states is −9.84 eV, and the next band begins 3.00 eV above that."]}, "run_times": {"this_property": ["Our DFT code, r²SCAN single point with density of states, 2 runs (32 atoms, 4×4×4 k-mesh, 8×8×8 k-mesh for the density of states): 47 s each on 16 vCPUs (AMD EPYC).", "Of these, the runs added for the analysis of the shells (methods run: r²SCAN) used 13 vCPU-minutes.", "Of these, the runs added for the analysis of the band edges (methods run: r²SCAN) used 13 vCPU-minutes.", "A calculation may also rest on runs that weren't added for it."]}}